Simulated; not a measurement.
{"series": "Pairs of an interstitial C with a defect between the sites in 4H-SiC, at the charge 0", "what_changes": "the partner", "about": "These values are gathered from the members' own records, and the series may have further members that aren't given here. A pair of members is compared in the methods that have both. The methods disagree on it if two put it in opposite orders, each by more than any stated margin, and it's otherwise too close to tell if one is within that margin. Signs are counted likewise. A percentage is null where the mean size is within the margin. Agreement between methods doesn't show that they're right.", "quantities": [{"quantity": "the relaxation volume, in Å³", "methods_and_checks": ["Plane-wave PAW DFT, from supercells' stresses, with each method on its own lattice. Against measurements, and as a share of their mean size, HSE06 missed the volumes of 12 dopants in Si, Ge, GaAs and diamond by 20% on average, the pressure shifts of 16 levels in Si, Ge, GaAs and InP by 19%, and the traceless dipoles of 6 defects in Si and diamond by 26%, with every clear sign right. Most of those levels' shifts are largely the band's own. No other host was checked, and so no oxide or nitride."], "members": [{"member": "an interstitial C", "HSE06": 21.4, "DD-r²SCAN": 21.6, "r²SCAN": 21.9}, {"member": "an interstitial H", "HSE06": 14.3, "DD-r²SCAN": 14.5, "r²SCAN": 14.7}, {"member": "an interstitial O", "HSE06": 17.7, "DD-r²SCAN": 17.9, "r²SCAN": 18.2}], "agreement": {"margin": 0.7, "all methods": {"on_each_member's_sign": {"agree": 3, "disagree": 0}, "on_each_pair's_order": {"agree": 3, "disagree": 0}}, "DD-r²SCAN against HSE06": {"on_each_member's_sign": {"agree": 3, "disagree": 0}, "on_each_pair's_order": {"agree": 3, "disagree": 0}, "mean_difference": 0.2, "mean_absolute_difference_as_percent_of_the_mean_size": 1.1, "mean_absolute_difference_in_changes_between_members_as_percent_of_their_mean_size": 0.0}, "r²SCAN against HSE06": {"on_each_member's_sign": {"agree": 3, "disagree": 0}, "on_each_pair's_order": {"agree": 3, "disagree": 0}, "mean_difference": 0.467, "mean_absolute_difference_as_percent_of_the_mean_size": 2.6, "mean_absolute_difference_in_changes_between_members_as_percent_of_their_mean_size": 1.4}}}]}